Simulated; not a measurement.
{"formula": "RaAg6Se4", "space_group": "I4/mmm", "property": "Bader charges", "method": {"name": "r²SCAN, with Bader's analysis of the density", "program": "our DFT code", "known_error": "In our tests on over 100 crystals, our DFT code's and VASP's mean charges of an element differed by 0.01 e in the median, and by about 0.3 e at most, in perchlorates, where our DFT code's match a calculation with all the electrons."}, "notes": ["Sites are numbered by element in the order of the structure's list, and are given only where an element's atoms differ by 0.05 e or more.", "A Bader charge is not an oxidation state: in a salt it's usually smaller, and in an alloy it also counts how the atoms share the space.", "Our own script averages the atoms' charges, and gives any maximum of the density on a bond between two like atoms of a non-metal or metalloid to those atoms.", "Electrons between the atoms, as in an electride, count as an atom's unless the density has a maximum there.", "The values leave out spin–orbit coupling.", "The remaining notes are on the crystal's structure and ground state.", "Nearly all the compounds of Ra from which the hull is built are copies of like elements' compounds, so a missing competing phase is likelier than usual.", "r²SCAN puts Cu's and Ag's filled d levels too high, so such a compound's gap is typically 0.6 to 1.1 eV too narrow, and can close."], "values": {"mean_charges_e": {"Ag": 0.3, "Ra": 1.49, "Se": -0.82}, "charges_of_unlike_sites_e": {"Se1": -0.65, "Se2": -0.99}, "mean_basin_volumes_Å3": {"Ag": 20.4, "Ra": 31.4, "Se": 26.7}}, "structure": {"cell": {"a": 4.306, "c": 28.146}, "sites": [["Ag", "4d", 0, 0.5, 0.25], ["Ag", "8g", 0, 0.5, 0.1256], ["Ra", "2a", 0, 0, 0], ["Se", "4e", 0, 0, 0.1882], ["Se", "4e", 0, 0, 0.436]], "relaxed_in": "r²SCAN", "starting_structure": "a guess, made by putting other elements into another crystal's structure, with its cell estimated from like compounds, by learned potentials and a fit to DFT's volumes"}, "ground_state": {"method": "r²SCAN", "program": "our DFT code", "energy_above_hull_meV_per_atom": 34, "magnetic_order": "none"}, "run_times": {"this_property": ["Our DFT code, r²SCAN single point with Bader charges (11 atoms, 400 k-points): 50 s on 4 vCPUs (Intel Xeon)."]}}